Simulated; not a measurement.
{"material": "Pm-3m TbHg(110) on P-3m1 HfS₂(0001)", "family": "metals on semiconductors and insulators", "design": {"substrate": "HfS2", "film": "TbHg", "fit": 1}, "method": "One abrupt interface between two stoichiometric slabs in vacuum, at 0 K, with the film strained to the substrate. Indices are on the axes of each space group's standard setting. Each crystal was relaxed beforehand in r²SCAN+rVV10 in VASP. The learned potential PET-MAD ranked its faces and endings, and with D3 chose the arrangement, and but for magnetic metals and some other magnets set the film's thinning and inner displacements and each slab's far face, which DFT holds as they are. r²SCAN+rVV10 in our DFT code (PAW, 480 eV, dipole correction) relaxed up to 6 Å on each side of the interface, and the same atoms of each slab alone, for up to three pairs of endings. The values are those of the pair with the highest work of separation less the cost of its two cuts, which is the potential's less what the bare slabs gain in DFT. Band edges are those of the unstrained bulk crystals in HSE06, plus any spin–orbit shift from r²SCAN in VASP, lined up by the atoms' potentials in each slab's middle, and followed to the interface along any field there.", "check_against_measurements": {"summary": "The barriers were compared with published measurements on 249 pairs, whatever face was measured and with a pair's two barriers related by its measured gap, and were 0.45 eV off for electrons and 0.53 for holes (root mean square), with the largest misses on wide gaps. Their differences between two substrates under one metal beat predicting none, though for electrons only narrowly without the gaps of over 5 eV, but those between two metals on one substrate didn't: they were 0.44 eV off against 0.38, though 70% of those measured at 0.2 eV or more had the right sign. The works were compared with those of 62 pairs, mostly from liquid drops on ceramics or glass and then raised by 28% (the median by which the solid metals' calculated surface energies exceed their liquids' measured surface tensions), and were 0.76 J/m² too high on average, most of all on nitrides, SiC and diamond, and their differences were worse than predicting none (1.04 against 0.54 J/m²). The dipole is unchecked. Where two metals' barriers were calculated to differ by 0.65 eV or more, the measured difference was typically a third of that, so a ranking of metals is the calculation's, and may not hold in real contacts. The 25 electron barriers that were calculated at 0.6 eV or less, with 1.5 eV or more for holes, were 0.5 eV too low on average. About a fifth of the library was added after this comparison: most of its magnets, ordered alloys and semimetals, every crystal of over 24 atoms, and those with Pr, Nd or a noble gas. Eleven electron barriers with those metals, seven of them Cr's, were then 0.77 eV off, or 0.43 without Cr on BN, which was 2.2 eV too low. Three more were stopped unfinished.", "properties": {"electron barrier": {"bar": "missed, with an error in a change of substrate of 0.63 eV, against a bar of 0.40 and 1.31 for predicting no change", "least_change_taken_as_resolved": "0.65 eV"}, "hole barrier": {"bar": "missed, with an error in a change of substrate of 0.80 eV, against a bar of 0.40 and 1.71 for predicting no change", "least_change_taken_as_resolved": "0.8 eV"}}, "failed": {"a barrier's change between two metals on one substrate": "an error of 0.44 eV, against a bar of 0.40 and 0.38 for predicting no change", "work of separation": "an error in a change of 1.04 J/m², against a bar of 0.45 and 0.54 for predicting no change"}}, "known_limit": "Against measurements of liquid metals on crystals with a gap, this method's works of separation did worse than predicting no change. They are those of ideal, clean faces, and can be many times the measured ones, above all on diamond, SiC and nitrides. Where our DFT code holds a lanthanide's 4f shell in the core, it uses pslibrary's PAW files with an added f projector. That projector was set by agreement with VASP, so a repeat in VASP isn't wholly independent.", "warnings": ["The 4f electrons of Tb are held in the core, as for a trivalent atom, by pslibrary's PAW files with an added f projector that was set by agreement with VASP.", "Nothing tests how far the two crystals would react in time, or whether this interface could be grown. Other faces, endings or oxygen contents can give very different values."], "caution": "Some of these results are doubtful; see the notes after them.", "substrate": {"formula": "HfS2", "space_group": "P-3m1", "lattice_lengths_A": [3.63, 3.63, 5.885], "face": "(0001)", "cells_in_the_ending": 1, "outer_planes_before_relaxing": "S, Hf at 1.4 Å, S at 2.9 Å", "on_the_relaxed_bare_face": "each element's outermost atom lies at a depth of 0.0 Å for S and 1.4 Å for Hf", "hse06_gap_eV": 1.85, "r2scan_rvv10_gap_without_spin_orbit_coupling_eV": 1.33, "spin_orbit_coupling_included": true, "bare_ionisation_energy_eV": 6.81, "bare_electron_affinity_eV": 4.96}, "film": {"formula": "TbHg", "space_group": "Pm-3m", "lattice_lengths_A": [3.695, 3.695, 3.695], "face": "(110)", "cells_in_the_ending": 1, "outer_planes_before_relaxing": "TbHg, TbHg at 2.6 Å", "on_the_relaxed_bare_face": "each element's outermost atom lies at a depth of 0.0 Å for Tb and 0.1 Å for Hg", "note": "The lattice lengths are the unstrained crystal's, and the bare levels the strained film's.", "bare_work_function_eV": 3.69}, "fit": "6 cells of TbHg(110) on 10 of HfS₂(0001), with [1-11] along [1-100], in 114.1 Å² and 180 atoms; the film is strained by +0.3% and −1.8% in the plane and +0.7% along its normal", "values": {"electron_barrier_eV": 0.22, "hole_barrier_eV": 1.63, "work_of_separation_J_per_m2": 1.37, "shortest_distance_across_A": 2.65, "interface_dipole_eV": -1.49}, "standard_errors": {"electron_barrier_eV": 0.2, "hole_barrier_eV": 0.2, "interface_dipole_eV": 0.2}, "definitions": {"electron_barrier_eV": "The substrate's conduction edge less the Fermi level.", "hole_barrier_eV": "The Fermi level less the substrate's valence edge.", "work_of_separation_J_per_m2": "The energy to part the interface into two relaxed slabs, with the film still strained.", "shortest_distance_across_A": "The shortest distance between an atom of the substrate and one of the film.", "interface_dipole_eV": "How far joining raises the film's levels against the substrate's, from where a common vacuum level puts them.", "standard_errors": "Rough allowances for tied endings, a field in a slab, charge in r²SCAN's bands or a semimetal's gap on the k-mesh. They aren't statistical, and leave out the method's own error."}, "search": ["the learned potential PET-MAD, with D3's dispersion, relaxed 32 placings, and has a work of separation of 1.48 J/m² for this one", "HfS₂ ends, before relaxing and in one cell of its face, in S, Hf at 1.4 Å, S at 2.9 Å", "TbHg ends, before relaxing and in one cell of its face, in TbHg, TbHg at 2.6 Å", "the potential has no spin, and was given Y in place of Tb"], "other_endings": [], "bonding": "shortest distance across 2.65 Å (Tb–S, the film's atom first); contacts within 1.17 times their covalent radii and 0.7 Å of both atoms' shortest: Tb–S 14.0 per nm² at 2.65–3.04 Å", "structure": {"cell_A": [[0.0, 6.287, 0.0], [-18.149, 0.0, 0.0], [0.0, 0.0, 48.0]], "symbols": "S Hf S S Hf S S Hf S S Hf S S Hf S S Hf S S Hf S S Hf S S Hf S S Hf S S Hf S S Hf S S Hf S S Hf S S Hf S S Hf S S Hf S S Hf S S Hf S S Hf S S Hf S S Hf S S Hf S S Hf S S Hf S S Hf S S Hf S S Hf S S Hf S S Hf S S Hf S S Hf S S Hf S S Hf S S Hf S S Hf S S Hf S S Hf S S Hf S S Hf S Tb Hg Tb Hg Tb Hg Tb Hg Tb Hg Tb Hg Tb Hg Tb Hg Tb Hg Tb Hg Tb Hg Tb Hg Tb Hg Tb Hg Tb Hg Tb Hg Tb Hg Tb Hg Tb Hg Tb Hg Tb Hg Tb Hg Tb Hg Tb Hg Tb Hg Tb Hg Tb Hg Tb Hg Tb Hg Tb Hg", "substrate_atoms": 120, "positions_from_the_learned_potential_A": [[-12.71, 1.04, 7.27], [-14.52, 6.27, 8.71], [-14.52, 2.09, 10.14], [-12.7, 1.05, 13.15], [-14.52, -0.0, 14.59], [-14.52, 2.1, 16.03], [-12.7, 1.05, 19.04], [-14.52, -0.0, 20.48], [-14.52, 2.1, 21.91], [-12.72, 1.11, 25.03], [-14.46, 6.28, 26.45], [-14.55, 2.14, 27.92], [-14.52, 4.18, 7.27], [-16.34, 3.13, 8.71], [-16.34, 5.23, 10.14], [-14.52, 4.19, 13.15], [-16.33, 3.14, 14.59], [-16.33, 5.24, 16.03], [-14.52, 4.19, 19.04], [-16.33, 3.14, 20.48], [-16.33, 5.24, 21.91], [-14.5, 4.24, 24.99], [-16.32, 3.08, 26.31], [-16.48, 5.13, 27.93], [-9.08, 1.04, 7.27], [-10.89, 6.27, 8.71], [-10.89, 2.09, 10.14], [-9.07, 1.05, 13.15], [-10.89, -0.0, 14.59], [-10.89, 2.1, 16.03], [-9.07, 1.05, 19.04], [-10.89, -0.0, 20.48], [-10.89, 2.1, 21.91], [-9.15, 1.1, 24.86], [-10.88, 0.09, 26.42], [-10.84, 2.23, 27.92], [-10.89, 4.18, 7.27], [-12.71, 3.13, 8.71], [-12.71, 5.23, 10.14], [-10.89, 4.19, 13.15], [-12.7, 3.14, 14.59], [-12.7, 5.24, 16.03], [-10.89, 4.19, 19.04], [-12.7, 3.14, 20.48], [-12.7, 5.24, 21.91], [-10.93, 4.3, 24.94], [-12.67, 3.24, 26.41], [-12.62, 5.31, 27.99], [-5.45, 1.04, 7.27], [-7.27, 6.27, 8.71], [-7.26, 2.09, 10.14], [-5.44, 1.05, 13.15], [-7.26, -0.0, 14.59], [-7.26, 2.1, 16.03], [-5.44, 1.05, 19.04], [-7.26, -0.0, 20.48], [-7.26, 2.1, 21.91], [-5.44, 1.08, 24.73], [-7.25, 0.03, 26.11], [-7.21, 2.07, 27.66], [-7.26, 4.18, 7.27], [-9.08, 3.13, 8.71], [-9.08, 5.23, 10.14], [-7.26, 4.19, 13.15], [-9.07, 3.14, 14.59], [-9.07, 5.24, 16.03], [-7.26, 4.19, 19.04], [-9.07, 3.14, 20.48], [-9.07, 5.24, 21.91], [-7.31, 4.2, 24.78], [-9.12, 3.19, 26.27], [-8.88, 5.29, 27.8], [-1.82, 1.04, 7.27], [-3.64, 6.27, 8.71], [-3.63, 2.09, 10.14], [-1.81, 1.05, 13.15], [-3.63, 6.29, 14.59], [-3.63, 2.1, 16.03], [-1.81, 1.05, 19.04], [-3.63, 6.29, 20.48], [-3.63, 2.1, 21.91], [-1.75, 1.02, 24.82], [-3.67, 0.0, 26.14], [-3.65, 2.11, 27.65], [-3.63, 4.18, 7.27], [-5.45, 3.13, 8.71], [-5.45, 5.23, 10.14], [-3.63, 4.19, 13.15], [-5.44, 3.14, 14.59], [-5.44, 5.24, 16.03], [-3.63, 4.19, 19.04], [-5.44, 3.14, 20.48], [-5.44, 5.24, 21.91], [-3.57, 4.17, 24.78], [-5.46, 3.19, 26.14], [-5.42, 5.26, 27.73], [-16.34, 1.04, 7.27], [-0.01, 6.27, 8.71], [-0.0, 2.09, 10.14], [-16.33, 1.05, 13.15], [0.0, 0.0, 14.59], [-0.0, 2.1, 16.03], [-16.33, 1.05, 19.04], [0.0, 0.0, 20.48], [-0.0, 2.1, 21.91], [-16.26, 0.98, 24.94], [-18.13, 6.24, 26.26], [-18.14, 2.02, 27.82], [-0.0, 4.18, 7.27], [-1.82, 3.13, 8.71], [-1.82, 5.23, 10.14], [-0.0, 4.19, 13.15], [-1.81, 3.14, 14.59], [-1.81, 5.24, 16.03], [-0.0, 4.19, 19.04], [-1.81, 3.14, 20.48], [-1.81, 5.24, 21.91], [-18.1, 4.14, 24.86], [-1.78, 3.09, 26.2], [-1.93, 5.24, 27.74], [-16.07, 3.07, 40.72], [-16.07, 6.21, 40.73], [-14.55, 5.15, 38.08], [-17.58, 4.12, 38.12], [-16.06, 3.07, 35.46], [-16.06, 6.21, 35.46], [-14.57, 5.15, 33.03], [-17.59, 4.23, 32.67], [-16.26, 3.03, 29.92], [-15.66, 6.28, 30.58], [-0.95, 5.16, 40.72], [-0.94, 2.02, 40.73], [-17.57, 0.96, 38.08], [-2.46, 6.22, 38.12], [-0.93, 5.16, 35.46], [-0.93, 2.02, 35.46], [-17.53, 1.08, 32.86], [-2.39, 6.18, 32.6], [-0.5, 5.72, 29.93], [-1.15, 2.41, 30.47], [-7.0, 3.07, 40.72], [-6.99, 6.21, 40.73], [-5.47, 5.15, 38.08], [-8.51, 4.12, 38.12], [-6.98, 3.07, 35.46], [-6.98, 6.21, 35.46], [-5.44, 5.19, 32.79], [-8.48, 4.08, 32.56], [-6.81, 3.64, 29.78], [-7.04, 0.37, 30.46], [-3.97, 0.97, 40.72], [-3.97, 4.11, 40.73], [-2.45, 3.06, 38.08], [-5.48, 2.02, 38.12], [-3.96, 0.97, 35.46], [-3.96, 4.11, 35.46], [-2.46, 3.05, 32.97], [-5.49, 2.06, 32.74], [-4.04, 0.57, 29.83], [-3.8, 3.83, 30.46], [-10.02, 5.16, 40.72], [-10.02, 2.02, 40.73], [-8.5, 0.96, 38.08], [-11.53, 6.22, 38.12], [-10.01, 5.16, 35.46], [-10.01, 2.02, 35.46], [-8.51, 0.88, 32.98], [-11.57, 6.16, 32.59], [-10.43, 4.66, 29.83], [-9.7, 1.72, 30.51], [-13.04, 0.97, 40.72], [-13.04, 4.11, 40.73], [-11.52, 3.06, 38.08], [-14.55, 2.02, 38.12], [-13.03, 0.97, 35.46], [-13.03, 4.11, 35.46], [-11.5, 3.01, 32.84], [-14.5, 2.02, 32.79], [-12.75, 1.18, 29.75], [-13.36, 4.15, 30.61]], "relaxed_positions_A": [[-12.71, 1.04, 7.27], [-14.52, 6.27, 8.71], [-14.52, 2.09, 10.14], [-12.7, 1.05, 13.15], [-14.52, 0.0, 14.59], [-14.52, 2.1, 16.03], [-12.7, 1.05, 19.04], [-14.52, 0.0, 20.48], [-14.52, 2.1, 21.91], [-12.69, 1.14, 25.11], [-14.4, 6.29, 26.5], [-14.55, 2.14, 27.96], [-14.52, 4.18, 7.27], [-16.34, 3.13, 8.71], [-16.34, 5.23, 10.14], [-14.52, 4.19, 13.15], [-16.33, 3.14, 14.59], [-16.33, 5.24, 16.03], [-14.52, 4.19, 19.04], [-16.33, 3.14, 20.48], [-16.33, 5.24, 21.91], [-14.49, 4.23, 25.02], [-16.3, 3.07, 26.33], [-16.49, 5.14, 27.96], [-9.08, 1.04, 7.27], [-10.89, 6.27, 8.71], [-10.89, 2.09, 10.14], [-9.07, 1.05, 13.15], [-10.89, 0.0, 14.59], [-10.89, 2.1, 16.03], [-9.07, 1.05, 19.04], [-10.89, 0.0, 20.48], [-10.89, 2.1, 21.91], [-9.13, 1.1, 24.87], [-10.85, 0.06, 26.48], [-10.8, 2.2, 27.98], [-10.89, 4.18, 7.27], [-12.71, 3.13, 8.71], [-12.71, 5.23, 10.14], [-10.89, 4.19, 13.15], [-12.7, 3.14, 14.59], [-12.7, 5.24, 16.03], [-10.89, 4.19, 19.04], [-12.7, 3.14, 20.48], [-12.7, 5.24, 21.91], [-10.9, 4.3, 25.0], [-12.65, 3.29, 26.49], [-12.64, 5.32, 28.04], [-5.45, 1.04, 7.27], [-7.27, 6.27, 8.71], [-7.26, 2.09, 10.14], [-5.44, 1.05, 13.15], [-7.26, 0.0, 14.59], [-7.26, 2.1, 16.03], [-5.44, 1.05, 19.04], [-7.26, 0.0, 20.48], [-7.26, 2.1, 21.91], [-5.45, 1.08, 24.72], [-7.26, 0.02, 26.15], [-7.16, 2.05, 27.69], [-7.26, 4.18, 7.27], [-9.08, 3.13, 8.71], [-9.08, 5.23, 10.14], [-7.26, 4.19, 13.15], [-9.07, 3.14, 14.59], [-9.07, 5.24, 16.03], [-7.26, 4.19, 19.04], [-9.07, 3.14, 20.48], [-9.07, 5.24, 21.91], [-7.3, 4.19, 24.8], [-9.07, 3.15, 26.31], [-8.83, 5.27, 27.85], [-1.82, 1.04, 7.27], [-3.64, 6.27, 8.71], [-3.63, 2.09, 10.14], [-1.81, 1.05, 13.15], [-3.63, 6.29, 14.59], [-3.63, 2.1, 16.03], [-1.81, 1.05, 19.04], [-3.63, 6.29, 20.48], [-3.63, 2.1, 21.91], [-1.75, 1.02, 24.81], [-3.67, 0.03, 26.13], [-3.63, 2.13, 27.66], [-3.63, 4.18, 7.27], [-5.45, 3.13, 8.71], [-5.45, 5.23, 10.14], [-3.63, 4.19, 13.15], [-5.44, 3.14, 14.59], [-5.44, 5.24, 16.03], [-3.63, 4.19, 19.04], [-5.44, 3.14, 20.48], [-5.44, 5.24, 21.91], [-3.56, 4.18, 24.77], [-5.43, 3.19, 26.14], [-5.39, 5.28, 27.72], [-16.34, 1.04, 7.27], [-0.01, 6.27, 8.71], [-0.0, 2.09, 10.14], [-16.33, 1.05, 13.15], [0.0, 0.0, 14.59], [0.0, 2.1, 16.03], [-16.33, 1.05, 19.04], [0.0, 0.0, 20.48], [0.0, 2.1, 21.91], [-16.25, 0.98, 24.98], [-18.15, 6.24, 26.28], [-18.17, 2.04, 27.84], [-0.0, 4.18, 7.27], [-1.82, 3.13, 8.71], [-1.82, 5.23, 10.14], [0.0, 4.19, 13.15], [-1.81, 3.14, 14.59], [-1.81, 5.24, 16.03], [0.0, 4.19, 19.04], [-1.81, 3.14, 20.48], [-1.81, 5.24, 21.91], [-18.07, 4.16, 24.88], [-1.79, 3.12, 26.21], [-1.94, 5.25, 27.74], [-16.07, 3.05, 40.74], [-16.07, 6.19, 40.75], [-14.55, 5.14, 38.1], [-17.58, 4.11, 38.14], [-16.06, 3.05, 35.48], [-16.06, 6.2, 35.48], [-14.57, 5.17, 33.06], [-17.62, 4.23, 32.7], [-16.26, 2.99, 29.94], [-15.71, 6.22, 30.6], [-0.95, 5.15, 40.74], [-0.95, 2.0, 40.75], [-17.58, 0.95, 38.1], [-2.46, 6.2, 38.14], [-0.94, 5.15, 35.48], [-0.94, 2.0, 35.48], [-17.54, 1.07, 32.9], [-2.37, 6.11, 32.65], [-0.54, 5.67, 29.98], [-1.18, 2.36, 30.48], [-7.0, 3.05, 40.74], [-7.0, 6.19, 40.75], [-5.48, 5.14, 38.1], [-8.51, 4.11, 38.14], [-6.99, 3.05, 35.48], [-6.99, 6.2, 35.48], [-5.44, 5.23, 32.83], [-8.43, 4.03, 32.53], [-6.87, 3.83, 29.68], [-7.04, 0.5, 30.51], [-3.97, 0.96, 40.74], [-3.97, 4.1, 40.75], [-2.45, 3.04, 38.1], [-5.48, 2.01, 38.14], [-3.96, 0.96, 35.48], [-3.96, 4.1, 35.48], [-2.48, 2.97, 32.97], [-5.53, 2.11, 32.74], [-4.06, 0.63, 29.87], [-3.83, 3.89, 30.52], [-10.02, 5.15, 40.74], [-10.02, 2.0, 40.75], [-8.5, 0.95, 38.1], [-11.53, 6.2, 38.14], [-10.01, 5.15, 35.48], [-10.01, 2.0, 35.48], [-8.57, 0.82, 33.0], [-11.58, 6.11, 32.56], [-10.57, 4.54, 29.71], [-9.75, 1.68, 30.55], [-13.05, 0.96, 40.74], [-13.05, 4.1, 40.75], [-11.53, 3.04, 38.1], [-14.56, 2.01, 38.14], [-13.04, 0.96, 35.48], [-13.04, 4.1, 35.48], [-11.49, 3.01, 32.88], [-14.49, 2.01, 32.81], [-12.81, 1.14, 29.79], [-13.41, 4.14, 30.66]], "largest_force_eV_per_A": 0.071}, "notes_on_the_results": {"warnings": ["The Fermi level has reached r²SCAN's own conduction band, whose carriers hold it back, so the barriers are less sure. The edges are read just behind the relaxed atoms."]}, "run_times": ["structure search with the learned potential PET-MAD and D3 (180 atoms): 187 s on 16 vCPUs (Intel Xeon).", "r²SCAN+rVV10 potentials and edges of a bulk crystal in our DFT code (3 atoms): 5 s on 16 vCPUs (AMD EPYC).", "HSE06 band edges of a bulk crystal in our DFT code (3 atoms): 8 s on 16 vCPUs (AMD EPYC).", "r²SCAN+rVV10 relaxation of a slab in our DFT code, 3 runs (60 to 180 atoms): 72 to 1,547 s each on 16 vCPUs (AMD EPYC).", "r²SCAN+rVV10 single point of a slab in our DFT code (180 atoms): 706 s on 60 vCPUs (Intel Xeon).", "r²SCAN+rVV10 single point of a slab in our DFT code, 2 runs (60 to 120 atoms): 111 to 121 s each on 16 vCPUs (AMD EPYC, Intel Xeon)."]}